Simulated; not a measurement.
{"series": "Reactions at a model of an amino group (silicon nitride, as Si(NH2)4), at its H–NHSi(NH2)3: exchange", "what_changes": "the molecule", "about": "These values are gathered from the members' own records, and the series may have further members that aren't given here. A pair of members is compared in the methods that have both. The methods disagree on it if two put it in opposite orders, each by more than any stated margin, and it's otherwise too close to tell if one is within that margin. Signs are counted likewise. A percentage is null where the mean size is within the margin. Agreement between methods doesn't show that they're right.", "quantities": [{"quantity": "the reaction's enthalpy at 298 K, in kJ/mol", "methods_and_checks": ["Single points in def2-TZVPD in PySCF, on ωB97X-D3(BJ) structures (or in a few cases ωB97X-V's) that the learned potential OrbMol-v2 proposed, with harmonic thermal terms. Each is one reaction of free molecules in the gas, which was listed by rule, and the pair may react faster in another way. Against measurements on small molecules, ωB97M-V missed three of our five marks. Its reaction enthalpies are off by 7 kJ/mol on average (8%) in 27 cases with no transition metal, which passed, and by 20 (24%) in 14 with one, which missed. Its 16 rates of abstraction are off threefold on average, which passed. Its 12 other rates are off twentyfold, and their changes between like cases by 106%, which missed. The worst are its only two of transition metals: Ti(NMe2)4 with NH3 is ten million times too slow, for no known reason, and Fe(CO)4 with H2, which changes spin, 20,000 times too fast. Its 20 activation energies are off by 7 kJ/mol (42%), which missed. In that order CCSD(T), which lacks that Ti case, is off by 6%, 16%, elevenfold, eightfold and 21%. Four more cases have no calculated rate. Nearly all the rates are of silanes and germanes, and none is of Mo, W, Ru, Rh or Ir, nor of an exchange between centres, a silylation, an addition to an oxo or a transfer of O. The second reactant is a small molecule that stands for one site of a surface, and its other groups only cap the bonds that would go on into the solid. It's free in the gas, so it lacks the solid's stiffness, crowding and neighbouring sites, and a cap that bends round and binds can set a value or a trend. Each molecule is taken as a monomer, though some dimerise, as many of Al's do. No site's model was checked against a measurement on a surface. So a small difference between two sites may be chance."], "members": [{"member": "Al(CH3)3 + Si(NH2)4 → Al(NHSi(NH2)3)(CH3)2 + CH4", "note": "In the product the new group has bent back and binds the metal again (Al–N 2.04 Å, order 0.54), which lowers its enthalpy and entropy. A surface may not allow that, unless it's by a neighbouring group of the site itself.", "ωB97M-V": -157.8, "PW6B95-D3(BJ)": -165.0, "PBE0-D3(BJ)": -159.4, "r²SCAN-D4": -163.2}, {"member": "Al(CH3CH(CH3)O)(CH3)2 + Si(NH2)4 → Al(NHSi(NH2)3)(CH3)2 + CH3CH(CH3)OH", "note": "In the product the new group has bent back and binds the metal again (Al–N 2.04 Å, order 0.54), which lowers its enthalpy and entropy. A surface may not allow that, unless it's by a neighbouring group of the site itself. Its own record has other doubts.", "ωB97M-V": -11.1, "PW6B95-D3(BJ)": -16.3, "PBE0-D3(BJ)": -18.5, "r²SCAN-D4": -12.5}, {"member": "Al(CH3CH(CH3)O)(CH3)2 + Si(NH2)4 → Al(NHSi(NH2)3)(CH3CH(CH3)O)(CH3) + CH4", "note": "In the product the new group has bent back and binds the metal again (Al–N 2.04 Å, order 0.55), which lowers its enthalpy and entropy. A surface may not allow that, unless it's by a neighbouring group of the site itself.", "ωB97M-V": -156.5, "PW6B95-D3(BJ)": -164.8, "PBE0-D3(BJ)": -159.0, "r²SCAN-D4": -161.6}, {"member": "CoCp(CO)2 + Si(NH2)4 → Co(NHSi(NH2)3)(CO)2 + CpH (Cp is cyclopentadienyl, C5H5) (Co(NHSi(NH2)3)(CO)2 as a triplet)", "note": "In the product the new group has bent back and binds the metal again (Co–N 2.18 Å, order 0.33), which lowers its enthalpy and entropy. A surface may not allow that, unless it's by a neighbouring group of the site itself. Its own record has other doubts.", "ωB97M-V": 102.3, "PW6B95-D3(BJ)": 110.3, "PBE0-D3(BJ)": 105.9, "r²SCAN-D4": 140.5}, {"member": "CoCp2 + Si(NH2)4 → Co(NHSi(NH2)3)Cp + CpH (Cp is cyclopentadienyl, C5H5) (Co(NHSi(NH2)3)Cp as a quartet)", "note": "In the product the new group has bent back and binds the metal again (Co–N 2.18 Å, order 0.38), which lowers its enthalpy and entropy. A surface may not allow that, unless it's by a neighbouring group of the site itself. Its own record has other doubts.", "ωB97M-V": 70.9, "PW6B95-D3(BJ)": 83.8, "PBE0-D3(BJ)": 71.3, "r²SCAN-D4": 120.1}, {"member": "Hf(CH3)2Cp2 + Si(NH2)4 → Hf(NHSi(NH2)3)(CH3)2Cp + CpH (Cp is cyclopentadienyl, C5H5)", "note": "In the product the new group has bent back and binds the metal again (Hf–N 2.40 Å, order 0.37), which lowers its enthalpy and entropy. A surface may not allow that, unless it's by a neighbouring group of the site itself.", "ωB97M-V": 41.6, "PW6B95-D3(BJ)": 46.0, "PBE0-D3(BJ)": 41.0, "r²SCAN-D4": 38.5}, {"member": "Hf(CH3)2Cp2 + Si(NH2)4 → Hf(NHSi(NH2)3)(CH3)Cp2 + CH4 (Cp is cyclopentadienyl, C5H5)", "ωB97M-V": -114.8, "PW6B95-D3(BJ)": -120.5, "PBE0-D3(BJ)": -114.5, "r²SCAN-D4": -116.7}, {"member": "Hf(CH3O)(MeCp)2(CH3) + Si(NH2)4 → Hf(NHSi(NH2)3)(CH3O)(MeCp)(CH3) + MeCpH (MeCp is methylcyclopentadienyl, C6H7)", "note": "In the product the new group has bent back and binds the metal again (Hf–N 2.41 Å, order 0.36), which lowers its enthalpy and entropy. A surface may not allow that, unless it's by a neighbouring group of the site itself.", "ωB97M-V": 35.4, "PW6B95-D3(BJ)": 39.8, "PBE0-D3(BJ)": 33.4, "r²SCAN-D4": 31.3}, {"member": "Hf(CH3O)(MeCp)2(CH3) + Si(NH2)4 → Hf(NHSi(NH2)3)(CH3O)(MeCp)2 + CH4 (MeCp is methylcyclopentadienyl, C6H7)", "ωB97M-V": -101.7, "PW6B95-D3(BJ)": -106.0, "PBE0-D3(BJ)": -99.8, "r²SCAN-D4": -103.3}, {"member": "Hf(CH3O)(MeCp)2(CH3) + Si(NH2)4 → Hf(NHSi(NH2)3)(MeCp)2(CH3) + CH3OH (MeCp is methylcyclopentadienyl, C6H7)", "ωB97M-V": 56.0, "PW6B95-D3(BJ)": 54.9, "PBE0-D3(BJ)": 52.2, "r²SCAN-D4": 61.7}, {"member": "Hf(CH3O)3Cp + Si(NH2)4 → Hf(NHSi(NH2)3)(CH3O)2Cp + CH3OH (Cp is cyclopentadienyl, C5H5)", "note": "In the product the new group has bent back and binds the metal again (Hf–N 2.40 Å, order 0.35), which lowers its enthalpy and entropy. A surface may not allow that, unless it's by a neighbouring group of the site itself. Its own record has other doubts.", "ωB97M-V": 28.5, "PW6B95-D3(BJ)": 27.3, "PBE0-D3(BJ)": 30.0, "r²SCAN-D4": 35.2}, {"member": "Hf(CH3O)3Cp + Si(NH2)4 → Hf(NHSi(NH2)3)(CH3O)3 + CpH (Cp is cyclopentadienyl, C5H5)", "note": "In the product the new group has bent back and binds the metal again (Hf–N 2.40 Å, order 0.34), which lowers its enthalpy and entropy. A surface may not allow that, unless it's by a neighbouring group of the site itself.", "ωB97M-V": 28.7, "PW6B95-D3(BJ)": 36.8, "PBE0-D3(BJ)": 31.0, "r²SCAN-D4": 30.6}, {"member": "Hf(MeCp)2(CH3)2 + Si(NH2)4 → Hf(NHSi(NH2)3)(MeCp)(CH3)2 + MeCpH (MeCp is methylcyclopentadienyl, C6H7)", "note": "In the product the new group has bent back and binds the metal again (Hf–N 2.41 Å, order 0.37), which lowers its enthalpy and entropy. A surface may not allow that, unless it's by a neighbouring group of the site itself.", "ωB97M-V": 41.9, "PW6B95-D3(BJ)": 45.4, "PBE0-D3(BJ)": 39.0, "r²SCAN-D4": 36.6}, {"member": "Hf(MeCp)2(CH3)2 + Si(NH2)4 → Hf(NHSi(NH2)3)(MeCp)2(CH3) + CH4 (MeCp is methylcyclopentadienyl, C6H7)", "ωB97M-V": -113.8, "PW6B95-D3(BJ)": -120.1, "PBE0-D3(BJ)": -114.3, "r²SCAN-D4": -115.8}, {"member": "Hf(N(CH3)2)3Cp + Si(NH2)4 → Hf(NHSi(NH2)3)(N(CH3)2)2Cp + HN(CH3)2 (Cp is cyclopentadienyl, C5H5)", "note": "In the product the new group has bent back and binds the metal again (Hf–N 2.48 Å, order 0.33), which lowers its enthalpy and entropy. A surface may not allow that, unless it's by a neighbouring group of the site itself. Its own record has other doubts.", "ωB97M-V": -24.4, "PW6B95-D3(BJ)": -26.7, "PBE0-D3(BJ)": -19.9, "r²SCAN-D4": -17.8}, {"member": "Hf(N(CH3)2)3Cp + Si(NH2)4 → Hf(NHSi(NH2)3)(N(CH3)2)3 + CpH (Cp is cyclopentadienyl, C5H5)", "note": "In the product the new group has bent back and binds the metal again (Hf–N 2.48 Å, order 0.31), which lowers its enthalpy and entropy. A surface may not allow that, unless it's by a neighbouring group of the site itself.", "ωB97M-V": 38.8, "PW6B95-D3(BJ)": 44.6, "PBE0-D3(BJ)": 36.1, "r²SCAN-D4": 37.6}, {"member": "Hf(N(CH3)2)4 + Si(NH2)4 → Hf(NHSi(NH2)3)(N(CH3)2)3 + HN(CH3)2", "note": "In the product the new group has bent back and binds the metal again (Hf–N 2.48 Å, order 0.31), which lowers its enthalpy and entropy. A surface may not allow that, unless it's by a neighbouring group of the site itself. Its own record has other doubts.", "ωB97M-V": -45.6, "PW6B95-D3(BJ)": -45.9, "PBE0-D3(BJ)": -42.9, "r²SCAN-D4": -40.0}, {"member": "HfCl4 + Si(NH2)4 → Hf(NHSi(NH2)3)Cl3 + HCl", "note": "The pair has a bound form at -162 kJ/mol in ωB97M-V, far under both the free reactants and the products. Unless only a cap holds that, the molecule may stay on the site instead, or react in another way. In the product the new group has bent back and binds the metal again (Hf–N 2.37 Å, order 0.41), which lowers its enthalpy and entropy. A surface may not allow that, unless it's by a neighbouring group of the site itself. Its own record has other doubts.", "ωB97M-V": -8.8, "PW6B95-D3(BJ)": -4.9, "PBE0-D3(BJ)": -4.8, "r²SCAN-D4": 1.7}, {"member": "HfCp2Cl2 + Si(NH2)4 → Hf(NHSi(NH2)3)Cp2Cl + HCl (Cp is cyclopentadienyl, C5H5)", "ωB97M-V": 80.1, "PW6B95-D3(BJ)": 81.2, "PBE0-D3(BJ)": 82.9, "r²SCAN-D4": 83.4}, {"member": "HfCp2Cl2 + Si(NH2)4 → Hf(NHSi(NH2)3)CpCl2 + CpH (Cp is cyclopentadienyl, C5H5)", "note": "In the product the new group has bent back and binds the metal again (Hf–N 2.37 Å, order 0.41), which lowers its enthalpy and entropy. A surface may not allow that, unless it's by a neighbouring group of the site itself.", "ωB97M-V": 9.5, "PW6B95-D3(BJ)": 14.5, "PBE0-D3(BJ)": 8.5, "r²SCAN-D4": 5.1}, {"member": "HfCpCl3 + Si(NH2)4 → Hf(NHSi(NH2)3)Cl3 + CpH (Cp is cyclopentadienyl, C5H5)", "note": "The pair has a bound form at -131 kJ/mol in ωB97M-V, far under both the free reactants and the products. Unless only a cap holds that, the molecule may stay on the site instead, or react in another way. In the product the new group has bent back and binds the metal again (Hf–N 2.37 Å, order 0.41), which lowers its enthalpy and entropy. A surface may not allow that, unless it's by a neighbouring group of the site itself.", "ωB97M-V": 13.7, "PW6B95-D3(BJ)": 20.3, "PBE0-D3(BJ)": 14.9, "r²SCAN-D4": 11.8}, {"member": "HfCpCl3 + Si(NH2)4 → Hf(NHSi(NH2)3)CpCl2 + HCl (Cp is cyclopentadienyl, C5H5)", "note": "The pair has a bound form at -131 kJ/mol in ωB97M-V, far under both the free reactants and the products. Unless only a cap holds that, the molecule may stay on the site instead, or react in another way. In the product the new group has bent back and binds the metal again (Hf–N 2.37 Å, order 0.41), which lowers its enthalpy and entropy. A surface may not allow that, unless it's by a neighbouring group of the site itself.", "ωB97M-V": 20.5, "PW6B95-D3(BJ)": 19.0, "PBE0-D3(BJ)": 23.6, "r²SCAN-D4": 28.6}, {"member": "HfI4 + Si(NH2)4 → Hf(NHSi(NH2)3)I3 + HI", "note": "The pair has a bound form at -169 kJ/mol in ωB97M-V, far under both the free reactants and the products. Unless only a cap holds that, the molecule may stay on the site instead, or react in another way. In the product the new group has bent back and binds the metal again (Hf–N 2.37 Å, order 0.43), which lowers its enthalpy and entropy. A surface may not allow that, unless it's by a neighbouring group of the site itself. Its own record has other doubts.", "ωB97M-V": -32.4, "PW6B95-D3(BJ)": -20.7, "PBE0-D3(BJ)": -20.6, "r²SCAN-D4": -16.6}, {"member": "Mo(MeCp)(CO)2(NO) + Si(NH2)4 → Mo(NHSi(NH2)3)(CO)2(NO) + MeCpH (MeCp is methylcyclopentadienyl, C6H7)", "note": "In the product the new group has bent back and binds the metal again (Mo–N 2.28 Å, order 0.39), which lowers its enthalpy and entropy. A surface may not allow that, unless it's by a neighbouring group of the site itself.", "ωB97M-V": 108.1, "PW6B95-D3(BJ)": 103.3, "PBE0-D3(BJ)": 97.7, "r²SCAN-D4": 93.9}, {"member": "Mo(N(CH3)2)4 + Si(NH2)4 → Mo(NHSi(NH2)3)(N(CH3)2)3 + HN(CH3)2", "note": "In the product the new group has bent back and binds the metal again (Mo–N 2.43 Å, order 0.30), which lowers its enthalpy and entropy. A surface may not allow that, unless it's by a neighbouring group of the site itself. Its own record has other doubts.", "ωB97M-V": -4.7, "PW6B95-D3(BJ)": -9.4, "PBE0-D3(BJ)": 0.3, "r²SCAN-D4": 4.9}, {"member": "MoCl5 + Si(NH2)4 → Mo(NHSi(NH2)3)Cl4 + HCl", "note": "In the product the new group has bent back and binds the metal again (Mo–N 2.28 Å, order 0.51), which lowers its enthalpy and entropy. A surface may not allow that, unless it's by a neighbouring group of the site itself. Its own record has other doubts.", "ωB97M-V": -76.5, "PW6B95-D3(BJ)": -64.7, "PBE0-D3(BJ)": -64.7, "r²SCAN-D4": -59.8}, {"member": "MoF6 + Si(NH2)4 → Mo(NHSi(NH2)3)F5 + HF", "note": "In the product the new group has bent back and binds the metal again (Mo–N 2.26 Å, order 0.63), which lowers its enthalpy and entropy. A surface may not allow that, unless it's by a neighbouring group of the site itself.", "ωB97M-V": 2.4, "PW6B95-D3(BJ)": -12.0, "PBE0-D3(BJ)": -1.2, "r²SCAN-D4": 14.0}, {"member": "MoH2Cp2 + Si(NH2)4 → MoH(NHSi(NH2)3)Cp2 + H2 (Cp is cyclopentadienyl, C5H5)", "ωB97M-V": 57.6, "PW6B95-D3(BJ)": 51.1, "PBE0-D3(BJ)": 60.4, "r²SCAN-D4": 50.9}, {"member": "MoH2Cp2 + Si(NH2)4 → MoH2(NHSi(NH2)3)Cp + CpH (Cp is cyclopentadienyl, C5H5)", "note": "In the product the new group has bent back and binds the metal again (Mo–N 2.32 Å, order 0.34), which lowers its enthalpy and entropy. A surface may not allow that, unless it's by a neighbouring group of the site itself.", "ωB97M-V": 145.6, "PW6B95-D3(BJ)": 151.8, "PBE0-D3(BJ)": 149.2, "r²SCAN-D4": 139.0}, {"member": "MoO2Br2 + Si(NH2)4 → MoO2(NHSi(NH2)3)Br + HBr", "note": "The pair has a bound form at -110 kJ/mol in ωB97M-V, far under both the free reactants and the products. Unless only a cap holds that, the molecule may stay on the site instead, or react in another way. In the product the new group has bent back and binds the metal again (Mo–N 2.45 Å, order 0.33), which lowers its enthalpy and entropy. A surface may not allow that, unless it's by a neighbouring group of the site itself.", "ωB97M-V": 3.8, "PW6B95-D3(BJ)": 7.4, "PBE0-D3(BJ)": 7.5, "r²SCAN-D4": 12.0}, {"member": "MoOF4 + Si(NH2)4 → MoO(NHSi(NH2)3)F3 + HF", "note": "In the product the new group has bent back and binds the metal again (Mo–N 2.46 Å, order 0.35), which lowers its enthalpy and entropy. A surface may not allow that, unless it's by a neighbouring group of the site itself. Its own record has other doubts.", "ωB97M-V": -17.3, "PW6B95-D3(BJ)": -25.7, "PBE0-D3(BJ)": -22.9, "r²SCAN-D4": -8.8}, {"member": "Ru(C2H5)Cp(CO)2 + Si(NH2)4 → Ru(NHSi(NH2)3)(C2H5)(CO)2 + CpH (Cp is cyclopentadienyl, C5H5)", "note": "In the product the new group has bent back and binds the metal again (Ru–N 2.19 Å, order 0.36), which lowers its enthalpy and entropy. A surface may not allow that, unless it's by a neighbouring group of the site itself.", "ωB97M-V": 116.5, "PW6B95-D3(BJ)": 112.8, "PBE0-D3(BJ)": 107.0, "r²SCAN-D4": 94.0}, {"member": "Ru(C2H5)Cp(CO)2 + Si(NH2)4 → Ru(NHSi(NH2)3)Cp(CO)2 + C2H6 (Cp is cyclopentadienyl, C5H5)", "ωB97M-V": 13.6, "PW6B95-D3(BJ)": 12.4, "PBE0-D3(BJ)": 19.0, "r²SCAN-D4": 18.3}, {"member": "Ru(EtCp)(dmpd) + Si(NH2)4 → Ru(NHSi(NH2)3)(EtCp) + Hdmpd (dmpd is 2,4-dimethylpentadienyl, C7H11) (EtCp is ethylcyclopentadienyl, C7H9)", "note": "In the product the new group has bent back and binds the metal again (Ru–N 2.21 Å, order 0.38), which lowers its enthalpy and entropy. A surface may not allow that, unless it's by a neighbouring group of the site itself.", "ωB97M-V": 122.5, "PW6B95-D3(BJ)": 119.9, "PBE0-D3(BJ)": 126.4, "r²SCAN-D4": 126.1}, {"member": "Ru(EtCp)(dmpd) + Si(NH2)4 → Ru(NHSi(NH2)3)(dmpd) + EtCpH (dmpd is 2,4-dimethylpentadienyl, C7H11) (EtCp is ethylcyclopentadienyl, C7H9)", "note": "In the product the new group has bent back and binds the metal again (Ru–N 2.21 Å, order 0.36), which lowers its enthalpy and entropy. A surface may not allow that, unless it's by a neighbouring group of the site itself.", "ωB97M-V": 167.0, "PW6B95-D3(BJ)": 165.4, "PBE0-D3(BJ)": 160.5, "r²SCAN-D4": 150.0}, {"member": "Ru(EtCp)2 + Si(NH2)4 → Ru(NHSi(NH2)3)(EtCp) + EtCpH (EtCp is ethylcyclopentadienyl, C7H9)", "note": "In the product the new group has bent back and binds the metal again (Ru–N 2.21 Å, order 0.38), which lowers its enthalpy and entropy. A surface may not allow that, unless it's by a neighbouring group of the site itself.", "ωB97M-V": 208.3, "PW6B95-D3(BJ)": 209.6, "PBE0-D3(BJ)": 205.5, "r²SCAN-D4": 197.8}, {"member": "Ru(cyclo[CHCHCHCHN])(EtCp) + Si(NH2)4 → Ru(NHSi(NH2)3)(EtCp) + cyclo[CHCHCHCHNH] (EtCp is ethylcyclopentadienyl, C7H9)", "note": "In the product the new group has bent back and binds the metal again (Ru–N 2.21 Å, order 0.38), which lowers its enthalpy and entropy. A surface may not allow that, unless it's by a neighbouring group of the site itself.", "ωB97M-V": 110.6, "PW6B95-D3(BJ)": 108.9, "PBE0-D3(BJ)": 102.5, "r²SCAN-D4": 98.8}, {"member": "Ru(cyclo[CHCHCHCHN])(EtCp) + Si(NH2)4 → Ru(cyclo[CHCHCHCHN])(NHSi(NH2)3) + EtCpH (EtCp is ethylcyclopentadienyl, C7H9)", "note": "In the product the new group has bent back and binds the metal again (Ru–N 2.19 Å, order 0.41), which lowers its enthalpy and entropy. A surface may not allow that, unless it's by a neighbouring group of the site itself.", "ωB97M-V": 200.4, "PW6B95-D3(BJ)": 200.9, "PBE0-D3(BJ)": 196.1, "r²SCAN-D4": 187.8}, {"member": "Ru(dmpd)2 + Si(NH2)4 → Ru(NHSi(NH2)3)(dmpd) + Hdmpd (dmpd is 2,4-dimethylpentadienyl, C7H11)", "note": "In the product the new group has bent back and binds the metal again (Ru–N 2.21 Å, order 0.36), which lowers its enthalpy and entropy. A surface may not allow that, unless it's by a neighbouring group of the site itself.", "ωB97M-V": 90.3, "PW6B95-D3(BJ)": 87.5, "PBE0-D3(BJ)": 90.2, "r²SCAN-D4": 87.5}, {"member": "RuCp2 + Si(NH2)4 → Ru(NHSi(NH2)3)Cp + CpH (Cp is cyclopentadienyl, C5H5)", "note": "In the product the new group has bent back and binds the metal again (Ru–N 2.21 Å, order 0.38), which lowers its enthalpy and entropy. A surface may not allow that, unless it's by a neighbouring group of the site itself.", "ωB97M-V": 204.9, "PW6B95-D3(BJ)": 207.9, "PBE0-D3(BJ)": 203.9, "r²SCAN-D4": 197.2}, {"member": "Si(CH3)2(N(CH3)2)2 + Si(NH2)4 → Si(CH3)2(N(CH3)2)(NHSi(NH2)3) + HN(CH3)2", "ωB97M-V": -15.5, "PW6B95-D3(BJ)": -16.1, "PBE0-D3(BJ)": -17.0, "r²SCAN-D4": -16.0}, {"member": "Si(CH3)3(N(CH3)2) + Si(NH2)4 → Si(CH3)3(NHSi(NH2)3) + HN(CH3)2", "ωB97M-V": -13.8, "PW6B95-D3(BJ)": -16.3, "PBE0-D3(BJ)": -15.2, "r²SCAN-D4": -14.3}, {"member": "Si(CH3)3(NHSi(CH3)3) + Si(NH2)4 → Si(CH3)3(NHSi(NH2)3) + Si(CH3)3(NH2)", "ωB97M-V": 1.2, "PW6B95-D3(BJ)": 1.7, "PBE0-D3(BJ)": 1.3, "r²SCAN-D4": 0.7}, {"member": "Si(CH3)3(OCH3) + Si(NH2)4 → Si(CH3)3(NHSi(NH2)3) + CH3OH", "ωB97M-V": 36.3, "PW6B95-D3(BJ)": 34.9, "PBE0-D3(BJ)": 31.9, "r²SCAN-D4": 38.5}, {"member": "Si(OCH3)3(CH2CH2CH3) + Si(NH2)4 → Si(NH2)3(NHSi(OCH3)2(CH2CH2CH3)) + CH3OH", "ωB97M-V": 30.1, "PW6B95-D3(BJ)": 29.7, "PBE0-D3(BJ)": 25.1, "r²SCAN-D4": 32.0}, {"member": "SiCl(CH3)3 + Si(NH2)4 → Si(CH3)3(NHSi(NH2)3) + HCl", "ωB97M-V": 41.3, "PW6B95-D3(BJ)": 42.7, "PBE0-D3(BJ)": 43.8, "r²SCAN-D4": 44.7}, {"member": "SiCl3(CH2CH2CH3) + Si(NH2)4 → Si(NH2)3(NHSiCl2(CH2CH2CH3)) + HCl", "ωB97M-V": 3.3, "PW6B95-D3(BJ)": 4.8, "PBE0-D3(BJ)": 5.2, "r²SCAN-D4": 7.4}, {"member": "Ti(N(CH3)2)4 + Si(NH2)4 → Ti(NHSi(NH2)3)(N(CH3)2)3 + HN(CH3)2", "note": "In the product the new group has bent back and binds the metal again (Ti–N 2.43 Å, order 0.29), which lowers its enthalpy and entropy. A surface may not allow that, unless it's by a neighbouring group of the site itself.", "ωB97M-V": -9.6, "PW6B95-D3(BJ)": -14.0, "PBE0-D3(BJ)": -9.8, "r²SCAN-D4": -6.4}, {"member": "WCl5 + Si(NH2)4 → W(NHSi(NH2)3)Cl4 + HCl", "note": "In the product the new group has bent back and binds the metal again (W–N 2.25 Å, order 0.52), which lowers its enthalpy and entropy. A surface may not allow that, unless it's by a neighbouring group of the site itself. Its own record has other doubts.", "ωB97M-V": -81.8, "PW6B95-D3(BJ)": -72.0, "PBE0-D3(BJ)": -72.2, "r²SCAN-D4": -64.9}, {"member": "WF6 + Si(NH2)4 → W(NHSi(NH2)3)F5 + HF", "ωB97M-V": 33.7, "PW6B95-D3(BJ)": 24.9, "PBE0-D3(BJ)": 27.4, "r²SCAN-D4": 41.7}, {"member": "Zr(N(CH3)2)4 + Si(NH2)4 → Zr(NHSi(NH2)3)(N(CH3)2)3 + HN(CH3)2", "note": "In the product the new group has bent back and binds the metal again (Zr–N 2.51 Å, order 0.29), which lowers its enthalpy and entropy. A surface may not allow that, unless it's by a neighbouring group of the site itself. Its own record has other doubts.", "ωB97M-V": -41.9, "PW6B95-D3(BJ)": -42.0, "PBE0-D3(BJ)": -39.2, "r²SCAN-D4": -34.0}], "agreement": {"margin": 4.0, "all methods": {"on_each_member's_sign": {"agree": 45, "disagree": 2, "too_close_to_tell": 4}, "on_each_pair's_order": {"agree": 1177, "disagree": 30, "too_close_to_tell": 68}}, "PW6B95-D3(BJ) against ωB97M-V": {"on_each_member's_sign": {"agree": 47, "disagree": 0, "too_close_to_tell": 4}, "on_each_pair's_order": {"agree": 1217, "disagree": 6, "too_close_to_tell": 52}, "mean_difference": 0.0196, "mean_absolute_difference_as_percent_of_the_mean_size": 7.0, "mean_absolute_difference_in_changes_between_members_as_percent_of_their_mean_size": 7.0}, "PBE0-D3(BJ) against ωB97M-V": {"on_each_member's_sign": {"agree": 46, "disagree": 0, "too_close_to_tell": 5}, "on_each_pair's_order": {"agree": 1216, "disagree": 1, "too_close_to_tell": 58}, "mean_difference": -0.051, "mean_absolute_difference_as_percent_of_the_mean_size": 5.7, "mean_absolute_difference_in_changes_between_members_as_percent_of_their_mean_size": 5.7}, "r²SCAN-D4 against ωB97M-V": {"on_each_member's_sign": {"agree": 45, "disagree": 1, "too_close_to_tell": 5}, "on_each_pair's_order": {"agree": 1193, "disagree": 15, "too_close_to_tell": 67}, "mean_difference": 2.17, "mean_absolute_difference_as_percent_of_the_mean_size": 12.6, "mean_absolute_difference_in_changes_between_members_as_percent_of_their_mean_size": 13.0}}}, {"quantity": "the enthalpy of the fastest path's highest saddle over the free reactants at 298 K, in kJ/mol", "methods_and_checks": ["Single points in def2-TZVPD in PySCF, on ωB97X-D3(BJ) structures (or in a few cases ωB97X-V's) that the learned potential OrbMol-v2 proposed, with harmonic thermal terms. Each is one reaction of free molecules in the gas, which was listed by rule, and the pair may react faster in another way. Against measurements on small molecules, ωB97M-V missed three of our five marks. Its reaction enthalpies are off by 7 kJ/mol on average (8%) in 27 cases with no transition metal, which passed, and by 20 (24%) in 14 with one, which missed. Its 16 rates of abstraction are off threefold on average, which passed. Its 12 other rates are off twentyfold, and their changes between like cases by 106%, which missed. The worst are its only two of transition metals: Ti(NMe2)4 with NH3 is ten million times too slow, for no known reason, and Fe(CO)4 with H2, which changes spin, 20,000 times too fast. Its 20 activation energies are off by 7 kJ/mol (42%), which missed. In that order CCSD(T), which lacks that Ti case, is off by 6%, 16%, elevenfold, eightfold and 21%. Four more cases have no calculated rate. Nearly all the rates are of silanes and germanes, and none is of Mo, W, Ru, Rh or Ir, nor of an exchange between centres, a silylation, an addition to an oxo or a transfer of O. The second reactant is a small molecule that stands for one site of a surface, and its other groups only cap the bonds that would go on into the solid. It's free in the gas, so it lacks the solid's stiffness, crowding and neighbouring sites, and a cap that bends round and binds can set a value or a trend. Each molecule is taken as a monomer, though some dimerise, as many of Al's do. No site's model was checked against a measurement on a surface. So a small difference between two sites may be chance."], "members": [{"member": "Al(CH3)3 + Si(NH2)4 → Al(NHSi(NH2)3)(CH3)2 + CH4", "ωB97M-V": 13.2, "PW6B95-D3(BJ)": 10.9, "PBE0-D3(BJ)": -2.1, "r²SCAN-D4": -8.2}, {"member": "Al(CH3CH(CH3)O)(CH3)2 + Si(NH2)4 → Al(NHSi(NH2)3)(CH3)2 + CH3CH(CH3)OH", "note": "Its own record has doubts.", "ωB97M-V": -31.5, "PW6B95-D3(BJ)": -30.4, "PBE0-D3(BJ)": -42.8, "r²SCAN-D4": -43.6}, {"member": "Al(CH3CH(CH3)O)(CH3)2 + Si(NH2)4 → Al(NHSi(NH2)3)(CH3CH(CH3)O)(CH3) + CH4", "ωB97M-V": 11.6, "PW6B95-D3(BJ)": 9.6, "PBE0-D3(BJ)": -4.2, "r²SCAN-D4": -10.2}, {"member": "CoCp(CO)2 + Si(NH2)4 → Co(NHSi(NH2)3)(CO)2 + CpH (Cp is cyclopentadienyl, C5H5) (Co(NHSi(NH2)3)(CO)2 as a triplet)", "note": "The highest saddle is also held by another of the model's groups (Co–N 2.35 Å, order 0.24). Unless that is a neighbouring group of the site itself, a surface may not offer it, so the saddle may lie too low. Its own record has other doubts.", "ωB97M-V": 128.0, "PW6B95-D3(BJ)": 132.9, "PBE0-D3(BJ)": 117.7, "r²SCAN-D4": 152.2}, {"member": "CoCp2 + Si(NH2)4 → Co(NHSi(NH2)3)Cp + CpH (Cp is cyclopentadienyl, C5H5) (Co(NHSi(NH2)3)Cp as a quartet)", "note": "The highest saddle is also held by another of the model's groups (Co–N 2.19 Å, order 0.38). Unless that is a neighbouring group of the site itself, a surface may not offer it, so the saddle may lie too low. Its own record has other doubts.", "ωB97M-V": 87.3, "PW6B95-D3(BJ)": 95.6, "PBE0-D3(BJ)": 69.2, "r²SCAN-D4": 115.3}, {"member": "Hf(CH3)2Cp2 + Si(NH2)4 → Hf(NHSi(NH2)3)(CH3)2Cp + CpH (Cp is cyclopentadienyl, C5H5)", "note": "The highest saddle is also held by another of the model's groups (Hf–N 2.39 Å, order 0.42). Unless that is a neighbouring group of the site itself, a surface may not offer it, so the saddle may lie too low.", "ωB97M-V": 97.9, "PW6B95-D3(BJ)": 91.8, "PBE0-D3(BJ)": 79.9, "r²SCAN-D4": 75.9}, {"member": "Hf(CH3)2Cp2 + Si(NH2)4 → Hf(NHSi(NH2)3)(CH3)Cp2 + CH4 (Cp is cyclopentadienyl, C5H5)", "ωB97M-V": 62.7, "PW6B95-D3(BJ)": 53.5, "PBE0-D3(BJ)": 52.6, "r²SCAN-D4": 52.4}, {"member": "Hf(CH3O)(MeCp)2(CH3) + Si(NH2)4 → Hf(NHSi(NH2)3)(CH3O)(MeCp)(CH3) + MeCpH (MeCp is methylcyclopentadienyl, C6H7)", "note": "The highest saddle is also held by another of the model's groups (Hf–N 2.42 Å, order 0.40). Unless that is a neighbouring group of the site itself, a surface may not offer it, so the saddle may lie too low.", "ωB97M-V": 88.0, "PW6B95-D3(BJ)": 81.8, "PBE0-D3(BJ)": 70.6, "r²SCAN-D4": 67.7}, {"member": "Hf(CH3O)(MeCp)2(CH3) + Si(NH2)4 → Hf(NHSi(NH2)3)(CH3O)(MeCp)2 + CH4 (MeCp is methylcyclopentadienyl, C6H7)", "ωB97M-V": 74.5, "PW6B95-D3(BJ)": 67.4, "PBE0-D3(BJ)": 69.5, "r²SCAN-D4": 67.0}, {"member": "Hf(CH3O)(MeCp)2(CH3) + Si(NH2)4 → Hf(NHSi(NH2)3)(MeCp)2(CH3) + CH3OH (MeCp is methylcyclopentadienyl, C6H7)", "ωB97M-V": 56.7, "PW6B95-D3(BJ)": 56.8, "PBE0-D3(BJ)": 52.9, "r²SCAN-D4": 56.4}, {"member": "Hf(CH3O)3Cp + Si(NH2)4 → Hf(NHSi(NH2)3)(CH3O)2Cp + CH3OH (Cp is cyclopentadienyl, C5H5)", "note": "The highest saddle is also held by another of the model's groups (Hf–N 2.40 Å, order 0.42). Unless that is a neighbouring group of the site itself, a surface may not offer it, so the saddle may lie too low. Its own record has other doubts.", "ωB97M-V": -8.2, "PW6B95-D3(BJ)": -5.7, "PBE0-D3(BJ)": -6.3, "r²SCAN-D4": -8.8}, {"member": "Hf(CH3O)3Cp + Si(NH2)4 → Hf(NHSi(NH2)3)(CH3O)3 + CpH (Cp is cyclopentadienyl, C5H5)", "note": "The highest saddle is also held by another of the model's groups (Hf–N 2.42 Å, order 0.37). Unless that is a neighbouring group of the site itself, a surface may not offer it, so the saddle may lie too low.", "ωB97M-V": 54.3, "PW6B95-D3(BJ)": 55.2, "PBE0-D3(BJ)": 43.1, "r²SCAN-D4": 36.6}, {"member": "Hf(MeCp)2(CH3)2 + Si(NH2)4 → Hf(NHSi(NH2)3)(MeCp)(CH3)2 + MeCpH (MeCp is methylcyclopentadienyl, C6H7)", "note": "The highest saddle is also held by another of the model's groups (Hf–N 2.39 Å, order 0.42). Unless that is a neighbouring group of the site itself, a surface may not offer it, so the saddle may lie too low.", "ωB97M-V": 97.3, "PW6B95-D3(BJ)": 90.8, "PBE0-D3(BJ)": 79.0, "r²SCAN-D4": 75.0}, {"member": "Hf(MeCp)2(CH3)2 + Si(NH2)4 → Hf(NHSi(NH2)3)(MeCp)2(CH3) + CH4 (MeCp is methylcyclopentadienyl, C6H7)", "ωB97M-V": 63.2, "PW6B95-D3(BJ)": 52.9, "PBE0-D3(BJ)": 52.4, "r²SCAN-D4": 53.6}, {"member": "Hf(N(CH3)2)3Cp + Si(NH2)4 → Hf(NHSi(NH2)3)(N(CH3)2)2Cp + HN(CH3)2 (Cp is cyclopentadienyl, C5H5)", "note": "The highest saddle is also held by another of the model's groups (Hf–N 2.42 Å, order 0.50). Unless that is a neighbouring group of the site itself, a surface may not offer it, so the saddle may lie too low. Its own record has other doubts.", "ωB97M-V": -4.2, "PW6B95-D3(BJ)": -7.9, "PBE0-D3(BJ)": -0.1, "r²SCAN-D4": 0.4}, {"member": "Hf(N(CH3)2)3Cp + Si(NH2)4 → Hf(NHSi(NH2)3)(N(CH3)2)3 + CpH (Cp is cyclopentadienyl, C5H5)", "note": "The highest saddle is also held by another of the model's groups (Hf–N 2.41 Å, order 0.42). Unless that is a neighbouring group of the site itself, a surface may not offer it, so the saddle may lie too low.", "ωB97M-V": 70.3, "PW6B95-D3(BJ)": 68.0, "PBE0-D3(BJ)": 56.5, "r²SCAN-D4": 53.7}, {"member": "Hf(N(CH3)2)4 + Si(NH2)4 → Hf(NHSi(NH2)3)(N(CH3)2)3 + HN(CH3)2", "note": "The highest saddle is also held by another of the model's groups (Hf–N 2.43 Å, order 0.39). Unless that is a neighbouring group of the site itself, a surface may not offer it, so the saddle may lie too low. Its own record has other doubts.", "ωB97M-V": -36.1, "PW6B95-D3(BJ)": -31.6, "PBE0-D3(BJ)": -33.0, "r²SCAN-D4": -33.2}, {"member": "HfCl4 + Si(NH2)4 → Hf(NHSi(NH2)3)Cl3 + HCl", "note": "The highest saddle is also held by another of the model's groups (Hf–N 2.35 Å, order 0.46). Unless that is a neighbouring group of the site itself, a surface may not offer it, so the saddle may lie too low. Its own record has other doubts.", "ωB97M-V": -17.9, "PW6B95-D3(BJ)": -16.3, "PBE0-D3(BJ)": -21.7, "r²SCAN-D4": -16.1}, {"member": "HfCp2Cl2 + Si(NH2)4 → Hf(NHSi(NH2)3)CpCl2 + CpH (Cp is cyclopentadienyl, C5H5)", "note": "The highest saddle is also held by another of the model's groups (Hf–N 2.38 Å, order 0.46). Unless that is a neighbouring group of the site itself, a surface may not offer it, so the saddle may lie too low.", "ωB97M-V": 72.2, "PW6B95-D3(BJ)": 67.4, "PBE0-D3(BJ)": 58.4, "r²SCAN-D4": 54.7}, {"member": "HfCpCl3 + Si(NH2)4 → Hf(NHSi(NH2)3)Cl3 + CpH (Cp is cyclopentadienyl, C5H5)", "note": "The highest saddle is also held by another of the model's groups (Hf–N 2.38 Å, order 0.46). Unless that is a neighbouring group of the site itself, a surface may not offer it, so the saddle may lie too low.", "ωB97M-V": 51.5, "PW6B95-D3(BJ)": 51.7, "PBE0-D3(BJ)": 40.5, "r²SCAN-D4": 36.3}, {"member": "HfCpCl3 + Si(NH2)4 → Hf(NHSi(NH2)3)CpCl2 + HCl (Cp is cyclopentadienyl, C5H5)", "note": "The highest saddle is also held by another of the model's groups (Hf–N 2.37 Å, order 0.45). Unless that is a neighbouring group of the site itself, a surface may not offer it, so the saddle may lie too low.", "ωB97M-V": -3.6, "PW6B95-D3(BJ)": -6.3, "PBE0-D3(BJ)": -11.2, "r²SCAN-D4": -7.2}, {"member": "HfI4 + Si(NH2)4 → Hf(NHSi(NH2)3)I3 + HI", "note": "The highest saddle is also held by another of the model's groups (Hf–N 2.34 Å, order 0.52). Unless that is a neighbouring group of the site itself, a surface may not offer it, so the saddle may lie too low. Its own record has other doubts.", "ωB97M-V": -21.3, "PW6B95-D3(BJ)": -20.0, "PBE0-D3(BJ)": -18.3, "r²SCAN-D4": -7.5}, {"member": "Mo(MeCp)(CO)2(NO) + Si(NH2)4 → Mo(NHSi(NH2)3)(CO)2(NO) + MeCpH (MeCp is methylcyclopentadienyl, C6H7)", "note": "The highest saddle is also held by another of the model's groups (Mo–N 2.33 Å, order 0.39). Unless that is a neighbouring group of the site itself, a surface may not offer it, so the saddle may lie too low.", "ωB97M-V": 105.5, "PW6B95-D3(BJ)": 101.5, "PBE0-D3(BJ)": 83.0, "r²SCAN-D4": 72.8}, {"member": "Mo(N(CH3)2)4 + Si(NH2)4 → Mo(NHSi(NH2)3)(N(CH3)2)3 + HN(CH3)2", "note": "The highest saddle is also held by another of the model's groups (Mo–N 2.38 Å, order 0.34). Unless that is a neighbouring group of the site itself, a surface may not offer it, so the saddle may lie too low. Its own record has other doubts.", "ωB97M-V": 22.7, "PW6B95-D3(BJ)": 24.9, "PBE0-D3(BJ)": 34.2, "r²SCAN-D4": 28.4}, {"member": "MoCl5 + Si(NH2)4 → Mo(NHSi(NH2)3)Cl4 + HCl", "note": "The highest saddle is also held by another of the model's groups (Mo–N 2.34 Å, order 0.48). Unless that is a neighbouring group of the site itself, a surface may not offer it, so the saddle may lie too low. Its own record has other doubts.", "ωB97M-V": -18.2, "PW6B95-D3(BJ)": -19.1, "PBE0-D3(BJ)": -25.5, "r²SCAN-D4": -24.5}, {"member": "MoF6 + Si(NH2)4 → Mo(NHSi(NH2)3)F5 + HF", "ωB97M-V": 53.3, "PW6B95-D3(BJ)": 49.1, "PBE0-D3(BJ)": 50.9, "r²SCAN-D4": 49.1}, {"member": "MoH2Cp2 + Si(NH2)4 → MoH(NHSi(NH2)3)Cp2 + H2 (Cp is cyclopentadienyl, C5H5)", "ωB97M-V": 283.2, "PW6B95-D3(BJ)": 275.8, "PBE0-D3(BJ)": 273.2, "r²SCAN-D4": 266.3}, {"member": "MoH2Cp2 + Si(NH2)4 → MoH2(NHSi(NH2)3)Cp + CpH (Cp is cyclopentadienyl, C5H5)", "note": "The highest saddle is also held by another of the model's groups (Mo–N 2.30 Å, order 0.41). Unless that is a neighbouring group of the site itself, a surface may not offer it, so the saddle may lie too low.", "ωB97M-V": 171.1, "PW6B95-D3(BJ)": 167.1, "PBE0-D3(BJ)": 156.7, "r²SCAN-D4": 147.1}, {"member": "MoO2Br2 + Si(NH2)4 → MoO2(NHSi(NH2)3)Br + HBr", "note": "The highest saddle is also held by another of the model's groups (Mo–N 2.34 Å, order 0.43). Unless that is a neighbouring group of the site itself, a surface may not offer it, so the saddle may lie too low.", "ωB97M-V": -7.1, "PW6B95-D3(BJ)": -6.6, "PBE0-D3(BJ)": -17.8, "r²SCAN-D4": -13.0}, {"member": "MoOF4 + Si(NH2)4 → MoO(NHSi(NH2)3)F3 + HF", "note": "Its own record has doubts.", "ωB97M-V": 18.4, "PW6B95-D3(BJ)": 19.3, "PBE0-D3(BJ)": 13.6, "r²SCAN-D4": 15.1}, {"member": "Ru(C2H5)Cp(CO)2 + Si(NH2)4 → Ru(NHSi(NH2)3)(C2H5)(CO)2 + CpH (Cp is cyclopentadienyl, C5H5)", "note": "The highest saddle is also held by another of the model's groups (Ru–N 2.18 Å, order 0.39). Unless that is a neighbouring group of the site itself, a surface may not offer it, so the saddle may lie too low.", "ωB97M-V": 100.7, "PW6B95-D3(BJ)": 95.9, "PBE0-D3(BJ)": 79.2, "r²SCAN-D4": 67.0}, {"member": "Ru(C2H5)Cp(CO)2 + Si(NH2)4 → Ru(NHSi(NH2)3)Cp(CO)2 + C2H6 (Cp is cyclopentadienyl, C5H5)", "note": "The highest saddle is also held by another of the model's groups (Ru–N 2.18 Å, order 0.42). Unless that is a neighbouring group of the site itself, a surface may not offer it, so the saddle may lie too low.", "ωB97M-V": 166.5, "PW6B95-D3(BJ)": 165.0, "PBE0-D3(BJ)": 147.0, "r²SCAN-D4": 143.7}, {"member": "Ru(EtCp)(dmpd) + Si(NH2)4 → Ru(NHSi(NH2)3)(EtCp) + Hdmpd (dmpd is 2,4-dimethylpentadienyl, C7H11) (EtCp is ethylcyclopentadienyl, C7H9)", "ωB97M-V": 107.0, "PW6B95-D3(BJ)": 99.7, "PBE0-D3(BJ)": 86.5, "r²SCAN-D4": 73.0}, {"member": "Ru(EtCp)(dmpd) + Si(NH2)4 → Ru(NHSi(NH2)3)(dmpd) + EtCpH (dmpd is 2,4-dimethylpentadienyl, C7H11) (EtCp is ethylcyclopentadienyl, C7H9)", "note": "The highest saddle is also held by another of the model's groups (Ru–N 2.16 Å, order 0.45). Unless that is a neighbouring group of the site itself, a surface may not offer it, so the saddle may lie too low.", "ωB97M-V": 157.8, "PW6B95-D3(BJ)": 156.1, "PBE0-D3(BJ)": 140.6, "r²SCAN-D4": 128.1}, {"member": "Ru(EtCp)2 + Si(NH2)4 → Ru(NHSi(NH2)3)(EtCp) + EtCpH (EtCp is ethylcyclopentadienyl, C7H9)", "note": "The highest saddle is also held by another of the model's groups (Ru–N 2.19 Å, order 0.41). Unless that is a neighbouring group of the site itself, a surface may not offer it, so the saddle may lie too low.", "ωB97M-V": 195.0, "PW6B95-D3(BJ)": 196.0, "PBE0-D3(BJ)": 176.9, "r²SCAN-D4": 166.9}, {"member": "Ru(cyclo[CHCHCHCHN])(EtCp) + Si(NH2)4 → Ru(NHSi(NH2)3)(EtCp) + cyclo[CHCHCHCHNH] (EtCp is ethylcyclopentadienyl, C7H9)", "note": "The highest saddle is also held by another of the model's groups (Ru–N 2.19 Å, order 0.41). Unless that is a neighbouring group of the site itself, a surface may not offer it, so the saddle may lie too low.", "ωB97M-V": 92.3, "PW6B95-D3(BJ)": 97.3, "PBE0-D3(BJ)": 83.2, "r²SCAN-D4": 81.4}, {"member": "Ru(cyclo[CHCHCHCHN])(EtCp) + Si(NH2)4 → Ru(cyclo[CHCHCHCHN])(NHSi(NH2)3) + EtCpH (EtCp is ethylcyclopentadienyl, C7H9)", "note": "The highest saddle is also held by another of the model's groups (Ru–N 2.18 Å, order 0.42). Unless that is a neighbouring group of the site itself, a surface may not offer it, so the saddle may lie too low.", "ωB97M-V": 191.1, "PW6B95-D3(BJ)": 193.3, "PBE0-D3(BJ)": 172.0, "r²SCAN-D4": 161.7}, {"member": "Ru(dmpd)2 + Si(NH2)4 → Ru(NHSi(NH2)3)(dmpd) + Hdmpd (dmpd is 2,4-dimethylpentadienyl, C7H11)", "ωB97M-V": 89.1, "PW6B95-D3(BJ)": 81.9, "PBE0-D3(BJ)": 66.6, "r²SCAN-D4": 51.1}, {"member": "RuCp2 + Si(NH2)4 → Ru(NHSi(NH2)3)Cp + CpH (Cp is cyclopentadienyl, C5H5)", "note": "The highest saddle is also held by another of the model's groups (Ru–N 2.18 Å, order 0.42). Unless that is a neighbouring group of the site itself, a surface may not offer it, so the saddle may lie too low.", "ωB97M-V": 196.2, "PW6B95-D3(BJ)": 198.7, "PBE0-D3(BJ)": 177.4, "r²SCAN-D4": 166.7}, {"member": "Si(CH3)2(N(CH3)2)2 + Si(NH2)4 → Si(CH3)2(N(CH3)2)(NHSi(NH2)3) + HN(CH3)2", "ωB97M-V": 130.6, "PW6B95-D3(BJ)": 131.4, "PBE0-D3(BJ)": 125.7, "r²SCAN-D4": 126.7}, {"member": "Si(CH3)3(N(CH3)2) + Si(NH2)4 → Si(CH3)3(NHSi(NH2)3) + HN(CH3)2", "ωB97M-V": 125.1, "PW6B95-D3(BJ)": 126.3, "PBE0-D3(BJ)": 117.3, "r²SCAN-D4": 118.2}, {"member": "Si(CH3)3(NHSi(CH3)3) + Si(NH2)4 → Si(CH3)3(NHSi(NH2)3) + Si(CH3)3(NH2)", "ωB97M-V": 159.3, "PW6B95-D3(BJ)": 158.1, "PBE0-D3(BJ)": 147.9, "r²SCAN-D4": 151.0}, {"member": "Si(CH3)3(OCH3) + Si(NH2)4 → Si(CH3)3(NHSi(NH2)3) + CH3OH", "ωB97M-V": 132.5, "PW6B95-D3(BJ)": 132.3, "PBE0-D3(BJ)": 122.7, "r²SCAN-D4": 126.0}, {"member": "Si(OCH3)3(CH2CH2CH3) + Si(NH2)4 → Si(NH2)3(NHSi(OCH3)2(CH2CH2CH3)) + CH3OH", "ωB97M-V": 105.0, "PW6B95-D3(BJ)": 103.6, "PBE0-D3(BJ)": 96.3, "r²SCAN-D4": 97.1}, {"member": "SiCl(CH3)3 + Si(NH2)4 → Si(CH3)3(NHSi(NH2)3) + HCl", "ωB97M-V": 71.3, "PW6B95-D3(BJ)": 70.9, "PBE0-D3(BJ)": 69.7, "r²SCAN-D4": 73.4}, {"member": "SiCl3(CH2CH2CH3) + Si(NH2)4 → Si(NH2)3(NHSiCl2(CH2CH2CH3)) + HCl", "ωB97M-V": 22.9, "PW6B95-D3(BJ)": 22.9, "PBE0-D3(BJ)": 17.8, "r²SCAN-D4": 23.4}, {"member": "Ti(N(CH3)2)4 + Si(NH2)4 → Ti(NHSi(NH2)3)(N(CH3)2)3 + HN(CH3)2", "note": "The highest saddle is also held by another of the model's groups (Ti–N 2.31 Å, order 0.45). Unless that is a neighbouring group of the site itself, a surface may not offer it, so the saddle may lie too low.", "ωB97M-V": 32.4, "PW6B95-D3(BJ)": 22.8, "PBE0-D3(BJ)": 29.6, "r²SCAN-D4": 26.6}, {"member": "WCl5 + Si(NH2)4 → W(NHSi(NH2)3)Cl4 + HCl", "note": "The highest saddle is also held by another of the model's groups (W–N 2.21 Å, order 0.65). Unless that is a neighbouring group of the site itself, a surface may not offer it, so the saddle may lie too low. Its own record has other doubts.", "ωB97M-V": -22.6, "PW6B95-D3(BJ)": -19.4, "PBE0-D3(BJ)": -24.1, "r²SCAN-D4": -12.7}, {"member": "WF6 + Si(NH2)4 → W(NHSi(NH2)3)F5 + HF", "note": "The highest saddle is also held by another of the model's groups (W–N 2.31 Å, order 0.52). Unless that is a neighbouring group of the site itself, a surface may not offer it, so the saddle may lie too low.", "ωB97M-V": 60.6, "PW6B95-D3(BJ)": 51.8, "PBE0-D3(BJ)": 55.3, "r²SCAN-D4": 52.5}, {"member": "Zr(N(CH3)2)4 + Si(NH2)4 → Zr(NHSi(NH2)3)(N(CH3)2)3 + HN(CH3)2", "note": "The highest saddle is also held by another of the model's groups (Zr–N 2.45 Å, order 0.37). Unless that is a neighbouring group of the site itself, a surface may not offer it, so the saddle may lie too low. Its own record has other doubts.", "ωB97M-V": -27.8, "PW6B95-D3(BJ)": -24.5, "PBE0-D3(BJ)": -25.2, "r²SCAN-D4": -22.9}], "agreement": {"margin": 4.0, "all methods": {"on_each_member's_sign": {"agree": 46, "disagree": 2, "too_close_to_tell": 2}, "on_each_pair's_order": {"agree": 1087, "disagree": 33, "too_close_to_tell": 105}}, "PW6B95-D3(BJ) against ωB97M-V": {"on_each_member's_sign": {"agree": 49, "disagree": 0, "too_close_to_tell": 1}, "on_each_pair's_order": {"agree": 1153, "disagree": 3, "too_close_to_tell": 69}, "mean_difference": -1.59, "mean_absolute_difference_as_percent_of_the_mean_size": 4.4, "mean_absolute_difference_in_changes_between_members_as_percent_of_their_mean_size": 6.0}, "PBE0-D3(BJ) against ωB97M-V": {"on_each_member's_sign": {"agree": 46, "disagree": 1, "too_close_to_tell": 3}, "on_each_pair's_order": {"agree": 1147, "disagree": 5, "too_close_to_tell": 73}, "mean_difference": -9.73, "mean_absolute_difference_as_percent_of_the_mean_size": 13.4, "mean_absolute_difference_in_changes_between_members_as_percent_of_their_mean_size": 11.1}, "r²SCAN-D4 against ωB97M-V": {"on_each_member's_sign": {"agree": 46, "disagree": 2, "too_close_to_tell": 2}, "on_each_pair's_order": {"agree": 1103, "disagree": 27, "too_close_to_tell": 95}, "mean_difference": -10.3, "mean_absolute_difference_as_percent_of_the_mean_size": 17.8, "mean_absolute_difference_in_changes_between_members_as_percent_of_their_mean_size": 20.3}}}]}